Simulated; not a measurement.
{"material": "Pnma SrCaGe(001) on C2/c Nb₂O₅(100)", "family": "junctions of semiconductors and insulators", "design": {"substrate": "Nb2O5", "film": "SrCaGe", "fit": 1}, "method": "One abrupt interface between two stoichiometric slabs in vacuum, at 0 K, with the film strained to the substrate. Indices are on the axes of each space group's standard setting. Each crystal was relaxed beforehand in r²SCAN+rVV10 in VASP. The learned potential PET-MAD ranked its faces and endings, and with D3 chose the arrangement, and but for magnetic metals and some other magnets set the film's thinning and inner displacements and each slab's far face, which DFT holds as they are. r²SCAN+rVV10 in our DFT code (PAW, 480 eV, dipole correction) relaxed up to 6 Å on each side of the interface, and the same atoms of each slab alone, for up to three pairs of endings. The values are those of the pair with the highest work of separation less the cost of its two cuts, which is the potential's less what the bare slabs gain in DFT. Band edges are those of the unstrained bulk crystals in HSE06, plus any spin–orbit shift from r²SCAN in VASP, lined up by the atoms' potentials in each slab's middle, and followed to the interface along any field there.", "check_against_measurements": {"summary": "The valence offsets were compared with published measurements on 103 pairs, whatever face was measured, and the conduction offsets on 40, many of them derived from measured gaps. They were 0.91 and 0.93 eV off (root mean square). Half of the valence offsets were within 0.38 eV, but 19 missed by over 1 eV, and the worst by 3.9 eV. Sorted afterwards, those with a face that is said to be made neutral by a partly filled plane, or with a warning of a field, did no better than predicting no change, and those with a gap of over 6 eV were about 1.2 eV off. The work and the dipole are unchecked. About a fifth of the library was added after this comparison: most of its magnets, ordered alloys and semimetals, every crystal of over 24 atoms, and those with Pr, Nd or a noble gas.", "properties": {"valence offset": {"bar": "missed, with a mean error in a change of 0.92 eV, against a bar of 0.35 and 1.76 for predicting no change", "least_change_taken_as_resolved": "0.95 eV"}, "conduction offset": {"bar": "missed, with a mean error in a change of 0.70 eV, against a bar of 0.35 and 1.42 for predicting no change", "least_change_taken_as_resolved": "0.95 eV"}}}, "known_limit": "Our DFT code often warns that a k-mesh, which is shifted off Γ, lacks the crystal's symmetry. For 107 bulk crystals with that warning, the HSE06 gaps were within 0.1 eV of VASP's. Its effect on the slabs is untested.", "warnings": ["Nothing tests how far the two crystals would react in time, or whether this interface could be grown. Other faces, endings or oxygen contents can give very different values."], "caution": "Some of these results are doubtful; see the notes after them.", "substrate": {"formula": "Nb2O5", "space_group": "C2/c", "lattice_lengths_A": [12.77, 4.868, 5.545], "face": "(100)", "cells_in_the_ending": 1, "outer_planes_before_relaxing": "O₂, Nb₂ at 0.8 Å, O₂ at 1.2 Å, O₂ at 2.5 Å", "on_the_relaxed_bare_face": "each element's outermost atom lies at a depth of 0.0 Å for O and 0.8 Å for Nb", "hse06_gap_eV": 4.11, "r2scan_rvv10_gap_without_spin_orbit_coupling_eV": 3.09, "spin_orbit_coupling_included": true, "bare_ionisation_energy_eV": 8.83, "bare_electron_affinity_eV": 4.72}, "film": {"formula": "SrCaGe", "space_group": "Pnma", "lattice_lengths_A": [8.089, 4.923, 9.116], "face": "(001)", "cells_in_the_ending": 1, "outer_planes_before_relaxing": "Sr, CaGe at 0.8 Å, CaGe at 2.5 Å", "on_the_relaxed_bare_face": "each element's outermost atom lies at a depth of 0.0 Å for Sr, 0.8 Å for Ca and 0.8 Å for Ge", "note": "The lattice lengths are the unstrained crystal's, and the bare levels the strained film's.", "hse06_gap_eV": 0.86, "r2scan_rvv10_gap_without_spin_orbit_coupling_eV": 0.73, "spin_orbit_coupling_included": true, "bare_ionisation_energy_eV": 2.74, "bare_electron_affinity_eV": 1.88}, "fit": "2 cells of SrCaGe(001) on 3 of Nb₂O₅(100), with [010] along [010], in 81.0 Å² and 186 atoms; the film is strained by +2.8% and −1.1% in the plane and −0.2% along its normal", "values": {"valence_offset_eV": 3.63, "conduction_offset_eV": 0.38, "work_of_separation_J_per_m2": 1.54, "shortest_distance_across_A": 2.28, "interface_dipole_eV": -2.46, "alignment": "staggered (type II), with the lower conduction edge in Nb₂O₅ and the higher valence edge in SrCaGe"}, "standard_errors": {}, "definitions": {"valence_offset_eV": "The film's valence edge less the substrate's.", "conduction_offset_eV": "The film's conduction edge less the substrate's.", "work_of_separation_J_per_m2": "The energy to part the interface into two relaxed slabs, with the film still strained.", "shortest_distance_across_A": "The shortest distance between an atom of the substrate and one of the film.", "interface_dipole_eV": "How far joining raises the film's levels against the substrate's, from where a common vacuum level puts them."}, "search": ["the learned potential PET-MAD, with D3's dispersion, relaxed 32 placings, and has a work of separation of 1.62 J/m² for this one", "Nb₂O₅ ends, before relaxing and in one cell of its face, in O₂, Nb₂ at 0.8 Å, O₂ at 1.2 Å, O₂ at 2.5 Å", "SrCaGe ends, before relaxing and in one cell of its face, in Sr, CaGe at 0.8 Å, CaGe at 2.5 Å"], "other_endings": [], "bonding": "shortest distance across 2.28 Å (Ca–O, the film's atom first); contacts within 1.17 times their covalent radii and 0.7 Å of both atoms' shortest: Ca–O 9.9 per nm² at 2.28–2.52 Å, Sr–O 7.4 per nm² at 2.41–2.51 Å, Ge–Nb 2.5 per nm² at 2.55 Å", "structure": {"cell_A": [[4.868, 0.0, 0.0], [0.0, 16.634, 0.0], [0.0, 0.0, 53.76]], "symbols": "O O Nb Nb O O O O O O Nb Nb O O O O Nb Nb O O O O O O Nb Nb O O O O Nb Nb O O O O O O Nb Nb O O O O Nb Nb O O O O O O Nb Nb O O O O Nb Nb O O O O O O Nb Nb O O O O Nb Nb O O O O O O Nb Nb O O O O Nb Nb O O O O O O Nb Nb O O O O Nb Nb O O O O O O Nb Nb O O O O Nb Nb O O O O O O Nb Nb O O Sr Ge Ca Ca Ge Sr Sr Ge Ca Ca Ge Sr Sr Ge Ca Ca Ge Sr Sr Ge Ca Ca Ge Sr Sr Ge Ca Ca Ge Sr Sr Ge Ca Ca Ge Sr Sr Ge Ca Ca Ge Sr Sr Ge Ca Ca Ge Sr Sr Ge Ca Ca Ge Sr Sr Ge Ca Ca Ge Sr", "substrate_atoms": 126, "positions_from_the_learned_potential_A": [[0.14, 5.12, 6.85], [4.73, 2.35, 6.84], [1.08, 3.54, 7.64], [3.78, 0.77, 7.64], [2.33, 2.12, 7.63], [2.54, 4.9, 7.63], [4.35, 0.87, 9.44], [0.51, 3.64, 9.44], [2.71, 2.78, 10.77], [2.15, 5.55, 10.77], [3.68, 1.32, 11.17], [1.18, 4.09, 11.17], [4.52, 4.97, 11.98], [0.35, 2.2, 11.98], [2.79, 1.14, 13.07], [2.08, 3.91, 13.07], [3.61, 4.81, 13.89], [1.26, 2.03, 13.89], [4.59, 3.34, 14.27], [0.28, 0.57, 14.27], [1.95, 2.5, 15.61], [2.92, 5.27, 15.61], [0.28, 4.43, 16.95], [4.59, 1.66, 16.95], [1.26, 2.97, 17.33], [3.61, 0.19, 17.33], [2.08, 1.09, 18.14], [2.79, 3.86, 18.14], [0.36, 2.78, 19.29], [4.53, 0.03, 19.28], [1.15, 0.91, 20.19], [3.66, 3.66, 19.94], [2.14, 5.01, 20.5], [2.71, 2.22, 20.46], [4.35, 4.24, 21.71], [0.57, 1.21, 21.95], [2.4, 16.5, 23.57], [2.17, 2.95, 23.17], [3.53, 4.2, 23.33], [1.16, 1.46, 23.91], [4.61, 2.93, 24.2], [4.47, 5.7, 24.28], [0.14, 10.67, 6.85], [4.73, 7.89, 6.84], [1.08, 9.08, 7.64], [3.78, 6.31, 7.64], [2.33, 7.67, 7.63], [2.54, 10.44, 7.63], [4.35, 6.41, 9.44], [0.51, 9.19, 9.44], [2.71, 8.32, 10.77], [2.15, 11.09, 10.77], [3.68, 6.86, 11.17], [1.18, 9.64, 11.17], [4.52, 10.52, 11.98], [0.35, 7.74, 11.98], [2.79, 6.69, 13.07], [2.08, 9.46, 13.07], [3.61, 10.35, 13.89], [1.26, 7.58, 13.89], [4.59, 8.89, 14.27], [0.28, 6.12, 14.27], [1.95, 8.04, 15.61], [2.92, 10.82, 15.61], [0.28, 9.97, 16.95], [4.59, 7.2, 16.95], [1.26, 8.51, 17.33], [3.61, 5.74, 17.33], [2.08, 6.63, 18.14], [2.79, 9.4, 18.14], [0.34, 8.34, 19.28], [4.52, 5.57, 19.23], [1.22, 6.47, 19.97], [3.72, 9.23, 20.2], [2.15, 10.54, 20.47], [2.68, 7.76, 20.5], [4.29, 9.53, 21.95], [0.42, 6.89, 21.75], [2.08, 5.53, 24.13], [2.46, 8.19, 23.57], [3.7, 9.78, 23.92], [0.98, 7.02, 23.47], [0.05, 8.28, 24.62], [0.26, 11.25, 24.2], [0.14, 16.21, 6.85], [4.73, 13.44, 6.84], [1.08, 14.63, 7.64], [3.78, 11.86, 7.64], [2.33, 13.21, 7.63], [2.54, 15.99, 7.63], [4.35, 11.96, 9.44], [0.51, 14.73, 9.44], [2.71, 13.87, 10.77], [2.15, 0.01, 10.77], [3.68, 12.41, 11.17], [1.18, 15.18, 11.17], [4.52, 16.06, 11.98], [0.35, 13.29, 11.98], [2.79, 12.23, 13.07], [2.08, 15.0, 13.07], [3.61, 15.89, 13.89], [1.26, 13.12, 13.89], [4.59, 14.43, 14.27], [0.28, 11.66, 14.27], [1.95, 13.59, 15.61], [2.92, 16.36, 15.61], [0.28, 15.52, 16.95], [4.59, 12.75, 16.95], [1.26, 14.06, 17.33], [3.61, 11.28, 17.33], [2.08, 12.18, 18.14], [2.79, 14.95, 18.14], [0.35, 13.88, 19.23], [4.51, 11.1, 19.29], [1.21, 11.98, 19.94], [3.64, 14.79, 19.97], [2.18, 16.08, 20.49], [2.72, 13.33, 20.5], [4.45, 15.22, 21.75], [0.51, 12.56, 21.71], [2.7, 11.28, 23.16], [2.79, 13.85, 24.14], [3.88, 15.33, 23.47], [1.34, 12.52, 23.33], [0.39, 14.02, 24.27], [4.81, 16.59, 24.61], [2.44, 12.57, 46.92], [0.01, 14.37, 46.1], [0.01, 9.06, 46.12], [2.44, 15.22, 44.65], [2.44, 10.03, 44.5], [0.01, 12.34, 43.72], [0.01, 8.18, 42.43], [2.44, 14.13, 41.78], [2.44, 10.96, 41.47], [0.01, 13.43, 40.13], [0.01, 10.27, 39.82], [2.44, 16.19, 39.18], [2.44, 12.03, 37.87], [0.01, 14.43, 37.23], [0.01, 9.28, 36.92], [2.44, 15.12, 35.58], [2.44, 9.97, 35.27], [0.01, 12.37, 34.63], [0.01, 8.21, 33.32], [2.44, 14.13, 32.68], [2.44, 10.96, 32.37], [0.01, 13.43, 31.03], [0.01, 10.27, 30.72], [2.38, 16.16, 29.88], [2.32, 12.04, 28.89], [4.85, 14.51, 28.27], [0.16, 9.14, 27.51], [1.62, 15.37, 25.64], [2.56, 10.12, 26.24], [4.15, 12.65, 25.89], [2.44, 4.25, 46.92], [0.01, 6.05, 46.1], [0.01, 0.74, 46.12], [2.44, 6.9, 44.65], [2.44, 1.72, 44.5], [0.01, 4.02, 43.72], [0.01, 16.5, 42.43], [2.44, 5.81, 41.78], [2.44, 2.65, 41.47], [0.01, 5.12, 40.13], [0.01, 1.96, 39.82], [2.44, 7.87, 39.18], [2.44, 3.71, 37.87], [0.01, 6.11, 37.23], [0.01, 0.96, 36.92], [2.44, 6.81, 35.58], [2.44, 1.65, 35.27], [0.01, 4.05, 34.63], [0.01, 16.53, 33.32], [2.44, 5.81, 32.68], [2.44, 2.65, 32.37], [0.01, 5.12, 31.03], [0.01, 1.96, 30.72], [2.51, 7.85, 29.88], [2.55, 3.72, 28.89], [0.03, 6.19, 28.26], [4.72, 0.82, 27.53], [3.25, 7.04, 25.64], [2.32, 1.8, 26.25], [0.73, 4.33, 25.89]], "relaxed_positions_A": [[0.14, 5.12, 6.85], [4.73, 2.35, 6.84], [1.08, 3.54, 7.64], [3.78, 0.77, 7.64], [2.33, 2.12, 7.63], [2.54, 4.9, 7.63], [4.35, 0.87, 9.44], [0.51, 3.64, 9.44], [2.71, 2.78, 10.77], [2.15, 5.55, 10.77], [3.68, 1.32, 11.17], [1.18, 4.09, 11.17], [4.52, 4.97, 11.98], [0.35, 2.2, 11.98], [2.79, 1.14, 13.07], [2.08, 3.91, 13.07], [3.61, 4.81, 13.89], [1.26, 2.03, 13.89], [4.59, 3.34, 14.27], [0.28, 0.57, 14.27], [1.95, 2.5, 15.61], [2.92, 5.27, 15.61], [0.28, 4.43, 16.95], [4.59, 1.66, 16.95], [1.26, 2.97, 17.33], [3.61, 0.19, 17.33], [2.08, 1.09, 18.14], [2.79, 3.86, 18.14], [0.36, 2.79, 19.27], [4.52, 0.03, 19.26], [1.14, 0.93, 20.21], [3.68, 3.68, 19.97], [2.15, 5.02, 20.47], [2.72, 2.24, 20.45], [4.37, 4.25, 21.71], [0.55, 1.26, 21.9], [2.36, 16.5, 23.58], [2.21, 2.95, 23.22], [3.57, 4.21, 23.37], [1.19, 1.48, 24.02], [4.65, 2.98, 24.26], [4.55, 5.73, 24.28], [0.14, 10.67, 6.85], [4.73, 7.89, 6.84], [1.08, 9.08, 7.64], [3.78, 6.31, 7.64], [2.33, 7.67, 7.63], [2.54, 10.44, 7.63], [4.35, 6.41, 9.44], [0.51, 9.19, 9.44], [2.71, 8.32, 10.77], [2.15, 11.09, 10.77], [3.68, 6.86, 11.17], [1.18, 9.64, 11.17], [4.52, 10.52, 11.98], [0.35, 7.74, 11.98], [2.79, 6.69, 13.07], [2.08, 9.46, 13.07], [3.61, 10.35, 13.89], [1.26, 7.58, 13.89], [4.59, 8.89, 14.27], [0.28, 6.12, 14.27], [1.95, 8.04, 15.61], [2.92, 10.82, 15.61], [0.28, 9.97, 16.95], [4.59, 7.2, 16.95], [1.26, 8.51, 17.33], [3.61, 5.74, 17.33], [2.08, 6.63, 18.14], [2.79, 9.4, 18.14], [0.35, 8.35, 19.26], [4.52, 5.57, 19.21], [1.21, 6.5, 19.99], [3.73, 9.25, 20.21], [2.15, 10.56, 20.45], [2.69, 7.76, 20.49], [4.32, 9.58, 21.9], [0.44, 6.92, 21.74], [2.14, 5.56, 24.12], [2.51, 8.19, 23.58], [3.68, 9.79, 24.02], [1.01, 7.04, 23.49], [0.1, 8.31, 24.6], [0.22, 11.29, 24.26], [0.14, 16.21, 6.85], [4.73, 13.44, 6.84], [1.08, 14.63, 7.64], [3.78, 11.86, 7.64], [2.33, 13.21, 7.63], [2.54, 15.99, 7.63], [4.35, 11.96, 9.44], [0.51, 14.73, 9.44], [2.71, 13.87, 10.77], [2.15, 0.01, 10.77], [3.68, 12.41, 11.17], [1.18, 15.18, 11.17], [4.52, 16.06, 11.98], [0.35, 13.29, 11.98], [2.79, 12.23, 13.07], [2.08, 15.0, 13.07], [3.61, 15.89, 13.89], [1.26, 13.12, 13.89], [4.59, 14.43, 14.27], [0.28, 11.66, 14.27], [1.95, 13.59, 15.61], [2.92, 16.36, 15.61], [0.28, 15.52, 16.95], [4.59, 12.75, 16.95], [1.26, 14.06, 17.33], [3.61, 11.28, 17.33], [2.08, 12.18, 18.14], [2.79, 14.95, 18.14], [0.35, 13.89, 19.21], [4.51, 11.11, 19.27], [1.19, 12.0, 19.97], [3.66, 14.81, 19.99], [2.18, 16.08, 20.49], [2.72, 13.33, 20.47], [4.43, 15.23, 21.74], [0.5, 12.56, 21.71], [2.66, 11.27, 23.22], [2.73, 13.87, 24.13], [3.86, 15.36, 23.49], [1.3, 12.52, 23.37], [0.32, 14.05, 24.28], [4.77, 16.62, 24.6], [2.44, 12.49, 46.9], [-0.0, 14.28, 46.09], [0.0, 8.97, 46.11], [2.44, 15.14, 44.63], [2.44, 9.95, 44.49], [0.0, 12.25, 43.7], [0.0, 8.1, 42.42], [2.44, 14.05, 41.76], [2.43, 10.88, 41.45], [0.0, 13.35, 40.11], [-0.0, 10.19, 39.8], [2.43, 16.1, 39.16], [2.44, 11.94, 37.86], [0.0, 14.35, 37.21], [0.0, 9.19, 36.9], [2.44, 15.04, 35.56], [2.44, 9.88, 35.25], [0.0, 12.29, 34.61], [0.0, 8.13, 33.3], [2.44, 14.05, 32.66], [2.43, 10.88, 32.35], [0.0, 13.35, 31.02], [-0.0, 10.19, 30.7], [2.4, 16.06, 29.96], [2.31, 11.97, 28.91], [4.94, 14.47, 28.25], [0.17, 9.13, 27.69], [1.56, 15.36, 25.68], [2.6, 10.04, 26.32], [4.03, 12.69, 25.91], [2.44, 4.17, 46.9], [-0.0, 5.97, 46.09], [0.0, 0.66, 46.11], [2.44, 6.82, 44.63], [2.44, 1.63, 44.49], [0.0, 3.94, 43.7], [0.0, 16.42, 42.42], [2.44, 5.73, 41.76], [2.43, 2.56, 41.45], [0.0, 5.03, 40.11], [-0.0, 1.87, 39.8], [2.43, 7.79, 39.16], [2.44, 3.63, 37.86], [0.0, 6.03, 37.21], [0.0, 0.88, 36.9], [2.44, 6.73, 35.56], [2.44, 1.57, 35.25], [0.0, 3.97, 34.61], [0.0, 16.45, 33.3], [2.44, 5.73, 32.66], [2.43, 2.56, 32.35], [0.0, 5.03, 31.02], [-0.0, 1.87, 30.7], [2.47, 7.74, 29.96], [2.56, 3.65, 28.91], [-0.08, 6.15, 28.25], [4.7, 0.81, 27.69], [3.31, 7.04, 25.68], [2.27, 1.72, 26.32], [0.84, 4.38, 25.91]], "largest_force_eV_per_A": 0.023}, "notes_on_the_results": {"warnings": ["Alone, the slab of Nb₂O₅ has states deep in its gap, as a face that isn't fully reconstructed does. Its bare levels, the dipole and the work may therefore be far from a real surface's, and so may the line-up where the crystals hardly bond.", "The joined cell has rearranged, moving an atom of O in Nb₂O₅ by 1.3 Å and an atom of Ca in SrCaGe by 1.2 Å, and another search could end elsewhere."]}, "run_times": ["structure search with the learned potential PET-MAD and D3 (186 atoms): 383 s on 16 vCPUs (Intel Xeon).", "r²SCAN+rVV10 potentials and edges of a bulk crystal in our DFT code, 2 runs (12 to 14 atoms): 8 to 16 s each on 16 vCPUs (AMD EPYC, Intel Xeon).", "HSE06 band edges of a bulk crystal in our DFT code, 2 runs (12 to 14 atoms): 9 to 19 s each on 16 vCPUs (AMD EPYC, Intel Xeon).", "r²SCAN+rVV10 relaxation of a slab in our DFT code, 3 runs (60 to 186 atoms): 64 to 937 s each on 16 vCPUs (AMD EPYC).", "r²SCAN+rVV10 single point of a slab in our DFT code (186 atoms): 211 s on 60 vCPUs (Intel Xeon).", "r²SCAN+rVV10 single point of a slab in our DFT code, 2 runs (60 to 126 atoms): 64 to 83 s each on 16 vCPUs (AMD EPYC)."]}